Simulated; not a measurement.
{"material": "F-43m GaAs(110) on Cm AlGa₃N₄(010) [wurtzite (11-20)]", "family": "junctions of semiconductors and insulators", "design": {"substrate": "AlGa3N4", "film": "GaAs", "fit": 1}, "method": "One abrupt interface between two stoichiometric slabs in vacuum, at 0 K, with the film strained to the substrate. Indices are on the axes of each space group's standard setting. Each crystal was relaxed beforehand in r²SCAN+rVV10 in VASP. The learned potential PET-MAD ranked its faces and endings, and with D3 chose the arrangement, and but for magnetic metals and some other magnets set the film's thinning and inner displacements and each slab's far face, which DFT holds as they are. r²SCAN+rVV10 in our DFT code (PAW, 480 eV, dipole correction) relaxed up to 6 Å on each side of the interface, and the same atoms of each slab alone, for up to three pairs of endings. The values are those of the pair with the highest work of separation less the cost of its two cuts, which is the potential's less what the bare slabs gain in DFT. Band edges are those of the unstrained bulk crystals in HSE06, plus any spin–orbit shift from r²SCAN in VASP, lined up by the atoms' potentials in each slab's middle, and followed to the interface along any field there.", "check_against_measurements": {"summary": "The valence offsets were compared with published measurements on 103 pairs, whatever face was measured, and the conduction offsets on 40, many of them derived from measured gaps. They were 0.91 and 0.93 eV off (root mean square). Half of the valence offsets were within 0.38 eV, but 19 missed by over 1 eV, and the worst by 3.9 eV. Sorted afterwards, those with a face that is said to be made neutral by a partly filled plane, or with a warning of a field, did no better than predicting no change, and those with a gap of over 6 eV were about 1.2 eV off. The work and the dipole are unchecked. About a fifth of the library was added after this comparison: most of its magnets, ordered alloys and semimetals, every crystal of over 24 atoms, and those with Pr, Nd or a noble gas.", "properties": {"valence offset": {"bar": "missed, with a mean error in a change of 0.92 eV, against a bar of 0.35 and 1.76 for predicting no change", "least_change_taken_as_resolved": "0.95 eV"}, "conduction offset": {"bar": "missed, with a mean error in a change of 0.70 eV, against a bar of 0.35 and 1.42 for predicting no change", "least_change_taken_as_resolved": "0.95 eV"}}}, "known_limit": "Our DFT code often warns that a k-mesh, which is shifted off Γ, lacks the crystal's symmetry. For 107 bulk crystals with that warning, the HSE06 gaps were within 0.1 eV of VASP's. Its effect on the slabs is untested.", "warnings": ["AlGa₃N₄ is a small ordered cell, which stands for a crystal whose mixed atoms are usually disordered. Its gap and band edges may differ from a random one's by a few tenths of an eV.", "Nothing tests how far the two crystals would react in time, or whether this interface could be grown. Other faces, endings or oxygen contents can give very different values."], "substrate": {"formula": "AlGa3N4", "space_group": "Cm", "lattice_lengths_A": [11.642, 3.161, 5.475], "face": "(010)", "cells_in_the_ending": 1, "outer_planes_before_relaxing": "AlGa₃N₄, AlGa₃N₄ at 1.6 Å", "on_the_relaxed_bare_face": "each element's outermost atom lies at a depth of 0.0 Å for N, 0.2 Å for Ga and 0.3 Å for Al", "hse06_gap_eV": 3.73, "r2scan_rvv10_gap_without_spin_orbit_coupling_eV": 2.87, "spin_orbit_coupling_included": true, "bare_ionisation_energy_eV": 6.68, "bare_electron_affinity_eV": 2.95}, "film": {"formula": "GaAs", "space_group": "F-43m", "lattice_lengths_A": [5.65, 5.65, 5.65], "face": "(110)", "cells_in_the_ending": 1, "outer_planes_before_relaxing": "GaAs, GaAs at 2.0 Å", "on_the_relaxed_bare_face": "each element's outermost atom lies at a depth of 0.0 Å for As and 0.7 Å for Ga", "note": "The lattice lengths are the unstrained crystal's, and the bare levels the strained film's.", "hse06_gap_eV": 1.31, "r2scan_rvv10_gap_without_spin_orbit_coupling_eV": 1.02, "spin_orbit_coupling_included": true, "bare_ionisation_energy_eV": 5.15, "bare_electron_affinity_eV": 3.85}, "fit": "5 cells of GaAs(110) on 2 of AlGa₃N₄(010), with [001] along [001], in 112.5 Å² and 312 atoms; the film is strained by +2.9% and −3.1% in the plane and +0.7% along its normal", "values": {"valence_offset_eV": 1.53, "conduction_offset_eV": -0.89, "work_of_separation_J_per_m2": 1.09, "shortest_distance_across_A": 1.93, "interface_dipole_eV": 0.0, "alignment": "straddling (type I), with the lower conduction edge in GaAs and the higher valence edge in GaAs"}, "standard_errors": {}, "definitions": {"valence_offset_eV": "The film's valence edge less the substrate's.", "conduction_offset_eV": "The film's conduction edge less the substrate's.", "work_of_separation_J_per_m2": "The energy to part the interface into two relaxed slabs, with the film still strained.", "shortest_distance_across_A": "The shortest distance between an atom of the substrate and one of the film.", "interface_dipole_eV": "How far joining raises the film's levels against the substrate's, from where a common vacuum level puts them."}, "search": ["the learned potential PET-MAD, with D3's dispersion, relaxed 32 placings, and has a work of separation of 1.05 J/m² for this one", "AlGa₃N₄ ends, before relaxing and in one cell of its face, in AlGa₃N₄, AlGa₃N₄ at 1.6 Å", "GaAs ends, before relaxing and in one cell of its face, in GaAs, GaAs at 2.0 Å", "AlGa₃N₄'s indices are on its ordered cell's axes, and its (010) is the (11-20) face of its parent wurtzite"], "other_endings": [], "bonding": "shortest distance across 1.93 Å (Ga–N, the film's atom first); contacts within 1.17 times their covalent radii and 0.7 Å of both atoms' shortest: Ga–N 3.6 per nm² at 1.93–2.00 Å, As–N 0.9 per nm² at 2.00 Å, Ga–Ga 0.9 per nm² at 2.33 Å, As–Ga 3.6 per nm² at 2.42–2.52 Å, Ga–Al 0.9 per nm² at 2.69 Å", "structure": {"cell_A": [[5.475, 0.0, 0.0], [0.002, 20.548, 0.0], [0.0, 0.0, 56.0]], "symbols": "Ga Ga Ga Al N N N N Ga Ga Ga Al N N N N Ga Ga Ga Al N N N N Ga Ga Ga Al N N N N Ga Ga Ga Al N N N N Ga Ga Ga Al N N N N Ga Ga Ga Al N N N N Ga Ga Ga Al N N N N Ga Ga Ga Al N N N N Ga Ga Ga Al N N N N Ga Ga Ga Al N N N N Ga Ga Ga Al N N N N Ga Ga Ga Al N N N N Ga Ga Ga Al N N N N Ga Ga Ga Al N N N N Ga Ga Ga Al N N N N Ga Ga Ga Al N N N N Ga Ga Ga Al N N N N Ga Ga Ga Al N N N N Ga Ga Ga Al N N N N Ga Ga Ga Al N N N N Ga Ga Ga Al N N N N Ga Ga Ga Al N N N N Ga Ga Ga Al N N N N Ga As Ga As Ga As Ga As Ga As Ga As Ga As Ga As Ga As Ga As Ga As Ga As Ga As Ga As Ga As Ga As Ga As Ga As Ga As Ga As Ga As Ga As Ga As Ga As Ga As Ga As Ga As Ga As Ga As Ga As Ga As Ga As Ga As Ga As Ga As Ga As Ga As Ga As Ga As Ga As Ga As Ga As Ga As Ga As Ga As Ga As Ga As Ga As Ga As Ga As Ga As Ga As Ga As Ga As Ga As Ga As Ga As Ga As Ga As Ga As", "substrate_atoms": 192, "positions_from_the_learned_potential_A": [[2.54, 5.03, 7.45], [1.08, 2.45, 7.46], [2.56, 20.45, 7.45], [1.09, 7.61, 7.48], [2.76, 3.22, 7.3], [0.88, 0.65, 7.2], [2.71, 8.36, 7.25], [0.9, 5.85, 7.24], [5.45, 10.28, 8.77], [3.67, 7.72, 8.78], [5.46, 5.15, 8.77], [3.66, 2.59, 8.8], [0.04, 8.32, 8.83], [3.65, 5.78, 8.81], [5.44, 3.2, 8.82], [3.65, 0.69, 8.81], [2.73, 5.14, 10.42], [0.92, 2.58, 10.42], [2.74, 0.01, 10.42], [0.92, 7.72, 10.42], [2.78, 3.17, 10.4], [0.9, 0.63, 10.39], [2.71, 8.34, 10.4], [0.91, 5.81, 10.39], [5.48, 10.27, 11.98], [3.65, 7.72, 11.98], [0.01, 5.16, 11.98], [3.65, 2.59, 11.98], [0.04, 8.31, 11.98], [3.65, 5.77, 11.98], [5.44, 3.21, 11.98], [3.66, 0.69, 11.98], [2.74, 5.14, 13.56], [0.91, 2.58, 13.56], [2.75, 0.02, 13.56], [0.92, 7.72, 13.56], [2.78, 3.17, 13.56], [0.91, 0.64, 13.56], [2.7, 8.34, 13.56], [0.92, 5.83, 13.56], [5.48, 10.27, 15.14], [3.65, 7.72, 15.14], [0.01, 5.16, 15.14], [3.65, 2.59, 15.14], [0.04, 8.31, 15.14], [3.65, 5.77, 15.14], [5.44, 3.21, 15.14], [3.66, 0.69, 15.14], [2.74, 5.14, 16.72], [0.91, 2.58, 16.72], [2.75, 0.02, 16.72], [0.92, 7.72, 16.72], [2.78, 3.17, 16.72], [0.91, 0.64, 16.72], [2.7, 8.34, 16.72], [0.92, 5.83, 16.72], [5.48, 10.27, 18.3], [3.65, 7.72, 18.3], [0.01, 5.16, 18.3], [3.65, 2.59, 18.3], [0.04, 8.31, 18.3], [3.65, 5.77, 18.3], [5.44, 3.21, 18.3], [3.66, 0.69, 18.3], [2.73, 5.14, 19.88], [0.92, 2.59, 19.86], [2.76, 0.03, 19.87], [0.91, 7.72, 19.85], [2.78, 3.18, 19.88], [0.93, 0.64, 19.89], [2.69, 8.34, 19.87], [0.92, 5.81, 19.89], [5.43, 10.24, 21.46], [3.62, 7.73, 21.46], [5.46, 5.17, 21.44], [3.67, 2.59, 21.42], [5.47, 8.29, 21.38], [3.63, 5.76, 21.48], [5.44, 3.21, 21.46], [3.69, 0.69, 21.47], [2.72, 5.13, 23.04], [0.94, 2.61, 22.98], [2.8, 0.06, 23.03], [0.83, 7.71, 22.99], [2.79, 3.16, 23.02], [0.96, 0.67, 23.05], [2.61, 8.29, 23.0], [0.9, 5.78, 23.05], [5.31, 10.17, 24.61], [3.57, 7.68, 24.62], [0.01, 5.24, 24.65], [3.67, 2.57, 24.54], [5.28, 8.32, 24.35], [3.61, 5.58, 24.71], [5.47, 3.18, 24.68], [3.72, 0.7, 24.68], [2.54, 15.3, 7.45], [1.08, 12.72, 7.46], [2.56, 10.17, 7.45], [1.09, 17.89, 7.48], [2.76, 13.49, 7.3], [0.88, 10.92, 7.2], [2.71, 18.64, 7.25], [0.9, 16.13, 7.24], [5.45, 0.0, 8.77], [3.67, 17.99, 8.78], [5.46, 15.43, 8.77], [3.67, 12.86, 8.8], [0.04, 18.6, 8.83], [3.65, 16.06, 8.81], [5.44, 13.48, 8.82], [3.65, 10.96, 8.81], [2.73, 15.41, 10.42], [0.92, 12.86, 10.42], [2.74, 10.29, 10.42], [0.92, 17.99, 10.42], [2.78, 13.45, 10.4], [0.9, 10.91, 10.39], [2.71, 18.61, 10.4], [0.91, 16.09, 10.39], [5.48, 20.55, 11.98], [3.65, 17.99, 11.98], [0.01, 15.43, 11.98], [3.65, 12.86, 11.98], [0.04, 18.59, 11.98], [3.65, 16.05, 11.98], [5.44, 13.48, 11.98], [3.66, 10.96, 11.98], [2.74, 15.41, 13.56], [0.92, 12.86, 13.56], [2.75, 10.29, 13.56], [0.92, 18.0, 13.56], [2.78, 13.45, 13.56], [0.91, 10.91, 13.56], [2.7, 18.62, 13.56], [0.92, 16.1, 13.56], [5.48, 20.55, 15.14], [3.65, 17.99, 15.14], [0.01, 15.43, 15.14], [3.65, 12.86, 15.14], [0.04, 18.59, 15.14], [3.65, 16.05, 15.14], [5.44, 13.48, 15.14], [3.66, 10.96, 15.14], [2.74, 15.41, 16.72], [0.92, 12.86, 16.72], [2.75, 10.29, 16.72], [0.92, 18.0, 16.72], [2.78, 13.45, 16.72], [0.91, 10.91, 16.72], [2.7, 18.62, 16.72], [0.92, 16.1, 16.72], [5.48, 20.55, 18.3], [3.65, 17.99, 18.3], [0.01, 15.43, 18.3], [3.65, 12.86, 18.3], [0.04, 18.59, 18.3], [3.65, 16.05, 18.3], [5.44, 13.48, 18.3], [3.66, 10.96, 18.3], [2.75, 15.42, 19.89], [0.91, 12.85, 19.85], [2.73, 10.29, 19.89], [0.94, 18.0, 19.88], [2.75, 13.46, 19.84], [0.89, 10.91, 19.9], [2.73, 18.62, 19.9], [0.93, 16.11, 19.91], [0.03, 0.01, 21.45], [3.71, 18.0, 21.43], [0.04, 15.42, 21.48], [3.62, 12.86, 21.38], [0.1, 18.6, 21.5], [3.68, 16.07, 21.5], [5.4, 13.49, 21.38], [3.6, 10.96, 21.52], [2.77, 15.44, 23.08], [0.84, 12.81, 22.96], [2.63, 10.23, 23.1], [1.02, 18.02, 23.04], [2.65, 13.51, 22.9], [0.83, 10.89, 23.07], [2.8, 18.66, 23.07], [0.97, 16.15, 23.12], [0.1, 0.16, 24.67], [3.85, 18.01, 24.51], [0.08, 15.28, 24.63], [3.69, 12.8, 24.2], [0.18, 18.73, 24.67], [3.79, 16.14, 24.69], [5.26, 13.49, 24.34], [3.52, 11.06, 24.7], [4.94, 18.54, 48.15], [3.79, 16.48, 48.8], [2.62, 16.49, 46.63], [1.26, 18.54, 46.53], [5.33, 18.54, 44.51], [3.97, 16.49, 44.55], [2.61, 16.49, 42.52], [1.26, 18.54, 42.52], [5.35, 18.54, 40.51], [4.0, 16.49, 40.51], [2.61, 16.49, 38.5], [1.26, 18.54, 38.5], [5.35, 18.54, 36.48], [4.0, 16.49, 36.48], [2.61, 16.49, 34.47], [1.26, 18.54, 34.47], [5.35, 18.54, 32.46], [4.0, 16.49, 32.46], [2.68, 16.49, 30.4], [1.33, 18.57, 30.39], [0.02, 18.6, 28.34], [4.21, 16.52, 28.41], [2.92, 16.1, 26.44], [1.43, 18.41, 26.18], [4.94, 2.1, 48.15], [3.78, 0.04, 48.8], [2.62, 0.05, 46.63], [1.26, 2.1, 46.53], [5.33, 2.1, 44.51], [3.97, 0.05, 44.55], [2.61, 0.05, 42.52], [1.26, 2.1, 42.52], [5.35, 2.1, 40.51], [3.99, 0.05, 40.51], [2.61, 0.05, 38.5], [1.26, 2.1, 38.5], [5.35, 2.1, 36.48], [3.99, 0.05, 36.48], [2.61, 0.05, 34.47], [1.26, 2.1, 34.47], [5.35, 2.1, 32.46], [3.99, 0.05, 32.46], [2.69, 0.06, 30.39], [1.25, 2.07, 30.38], [5.39, 2.22, 28.32], [4.05, 0.11, 28.25], [2.64, 0.12, 26.22], [1.14, 2.44, 26.06], [4.94, 6.21, 48.15], [3.78, 4.15, 48.8], [2.62, 4.16, 46.63], [1.26, 6.21, 46.53], [5.33, 6.21, 44.51], [3.97, 4.16, 44.55], [2.61, 4.16, 42.52], [1.26, 6.21, 42.52], [5.35, 6.21, 40.51], [3.99, 4.16, 40.51], [2.61, 4.16, 38.5], [1.26, 6.21, 38.5], [5.35, 6.21, 36.48], [3.99, 4.16, 36.48], [2.61, 4.16, 34.47], [1.26, 6.21, 34.47], [5.35, 6.21, 32.46], [3.99, 4.16, 32.46], [2.57, 4.13, 30.47], [1.25, 6.19, 30.51], [5.2, 6.21, 28.66], [3.93, 4.16, 28.42], [2.84, 4.84, 26.34], [0.97, 6.23, 26.64], [4.94, 10.32, 48.15], [3.78, 8.26, 48.8], [2.62, 8.27, 46.63], [1.26, 10.32, 46.53], [5.33, 10.32, 44.51], [3.97, 8.27, 44.55], [2.61, 8.27, 42.52], [1.26, 10.32, 42.52], [5.35, 10.32, 40.51], [3.99, 8.27, 40.51], [2.61, 8.27, 38.5], [1.26, 10.32, 38.5], [5.35, 10.32, 36.48], [3.99, 8.27, 36.48], [2.61, 8.27, 34.47], [1.26, 10.32, 34.47], [5.35, 10.32, 32.46], [3.99, 8.27, 32.46], [2.55, 8.26, 30.54], [1.27, 10.33, 30.53], [5.2, 10.26, 28.7], [3.85, 8.23, 28.54], [2.36, 8.25, 26.56], [1.0, 10.2, 26.72], [4.94, 14.43, 48.15], [3.78, 12.37, 48.8], [2.62, 12.38, 46.63], [1.26, 14.43, 46.53], [5.33, 14.43, 44.51], [3.97, 12.38, 44.55], [2.61, 12.38, 42.52], [1.26, 14.43, 42.52], [5.35, 14.43, 40.51], [3.99, 12.38, 40.51], [2.61, 12.38, 38.5], [1.26, 14.43, 38.5], [5.35, 14.43, 36.48], [3.99, 12.38, 36.48], [2.61, 12.38, 34.47], [1.26, 14.43, 34.47], [5.35, 14.43, 32.46], [3.99, 12.38, 32.46], [2.62, 12.4, 30.44], [1.29, 14.45, 30.45], [0.04, 14.36, 28.37], [4.01, 12.37, 28.42], [2.73, 11.71, 26.44], [1.5, 14.26, 26.42]], "relaxed_positions_A": [[2.54, 5.03, 7.45], [1.08, 2.45, 7.46], [2.56, 20.45, 7.45], [1.09, 7.61, 7.48], [2.76, 3.22, 7.3], [0.88, 0.65, 7.2], [2.71, 8.36, 7.25], [0.9, 5.85, 7.24], [5.45, 10.28, 8.77], [3.67, 7.72, 8.78], [5.46, 5.15, 8.77], [3.66, 2.59, 8.8], [0.04, 8.32, 8.83], [3.65, 5.78, 8.81], [5.44, 3.2, 8.82], [3.65, 0.69, 8.81], [2.73, 5.14, 10.42], [0.92, 2.58, 10.42], [2.74, 0.01, 10.42], [0.92, 7.72, 10.42], [2.78, 3.17, 10.4], [0.9, 0.63, 10.39], [2.71, 8.34, 10.4], [0.91, 5.81, 10.39], [5.48, 10.27, 11.98], [3.65, 7.72, 11.98], [0.01, 5.16, 11.98], [3.65, 2.59, 11.98], [0.04, 8.31, 11.98], [3.65, 5.77, 11.98], [5.44, 3.21, 11.98], [3.66, 0.69, 11.98], [2.74, 5.14, 13.56], [0.91, 2.58, 13.56], [2.75, 0.02, 13.56], [0.92, 7.72, 13.56], [2.78, 3.17, 13.56], [0.91, 0.64, 13.56], [2.7, 8.34, 13.56], [0.92, 5.83, 13.56], [5.48, 10.27, 15.14], [3.65, 7.72, 15.14], [0.01, 5.16, 15.14], [3.65, 2.59, 15.14], [0.04, 8.31, 15.14], [3.65, 5.77, 15.14], [5.44, 3.21, 15.14], [3.66, 0.69, 15.14], [2.74, 5.14, 16.72], [0.91, 2.58, 16.72], [2.75, 0.02, 16.72], [0.92, 7.72, 16.72], [2.78, 3.17, 16.72], [0.91, 0.64, 16.72], [2.7, 8.34, 16.72], [0.92, 5.83, 16.72], [5.48, 10.27, 18.3], [3.65, 7.72, 18.3], [0.01, 5.16, 18.3], [3.65, 2.59, 18.3], [0.04, 8.31, 18.3], [3.65, 5.77, 18.3], [5.44, 3.21, 18.3], [3.66, 0.69, 18.3], [2.73, 5.14, 19.89], [0.9, 2.58, 19.87], [2.76, 0.03, 19.89], [0.91, 7.72, 19.86], [2.76, 3.18, 19.86], [0.92, 0.63, 19.88], [2.69, 8.34, 19.86], [0.91, 5.82, 19.88], [5.43, 10.24, 21.47], [3.62, 7.72, 21.47], [5.45, 5.16, 21.45], [3.63, 2.6, 21.43], [5.47, 8.3, 21.37], [3.62, 5.76, 21.49], [5.41, 3.2, 21.41], [3.68, 0.69, 21.47], [2.68, 5.12, 23.07], [0.83, 2.63, 23.03], [2.79, 0.06, 23.06], [0.82, 7.72, 22.99], [2.68, 3.15, 23.0], [0.96, 0.66, 23.04], [2.6, 8.32, 22.99], [0.88, 5.81, 23.03], [5.31, 10.19, 24.6], [3.57, 7.71, 24.63], [-0.07, 5.14, 24.58], [3.61, 2.53, 24.48], [5.28, 8.35, 24.33], [3.56, 5.66, 24.72], [5.25, 3.27, 24.48], [3.72, 0.64, 24.69], [2.54, 15.3, 7.45], [1.08, 12.72, 7.46], [2.56, 10.17, 7.45], [1.09, 17.89, 7.48], [2.76, 13.49, 7.3], [0.88, 10.92, 7.2], [2.71, 18.64, 7.25], [0.9, 16.13, 7.24], [5.45, 0.0, 8.77], [3.67, 17.99, 8.78], [5.46, 15.43, 8.77], [3.67, 12.86, 8.8], [0.04, 18.6, 8.83], [3.65, 16.06, 8.81], [5.44, 13.48, 8.82], [3.65, 10.96, 8.81], [2.73, 15.41, 10.42], [0.92, 12.86, 10.42], [2.74, 10.29, 10.42], [0.92, 17.99, 10.42], [2.78, 13.45, 10.4], [0.9, 10.91, 10.39], [2.71, 18.61, 10.4], [0.91, 16.09, 10.39], [5.48, 20.55, 11.98], [3.65, 17.99, 11.98], [0.01, 15.43, 11.98], [3.65, 12.86, 11.98], [0.04, 18.59, 11.98], [3.65, 16.05, 11.98], [5.44, 13.48, 11.98], [3.66, 10.96, 11.98], [2.74, 15.41, 13.56], [0.92, 12.86, 13.56], [2.75, 10.29, 13.56], [0.92, 18.0, 13.56], [2.78, 13.45, 13.56], [0.91, 10.91, 13.56], [2.7, 18.62, 13.56], [0.92, 16.1, 13.56], [5.48, 20.55, 15.14], [3.65, 17.99, 15.14], [0.01, 15.43, 15.14], [3.65, 12.86, 15.14], [0.04, 18.59, 15.14], [3.65, 16.05, 15.14], [5.44, 13.48, 15.14], [3.66, 10.96, 15.14], [2.74, 15.41, 16.72], [0.92, 12.86, 16.72], [2.75, 10.29, 16.72], [0.92, 18.0, 16.72], [2.78, 13.45, 16.72], [0.91, 10.91, 16.72], [2.7, 18.62, 16.72], [0.92, 16.1, 16.72], [5.48, 20.55, 18.3], [3.65, 17.99, 18.3], [0.01, 15.43, 18.3], [3.65, 12.86, 18.3], [0.04, 18.59, 18.3], [3.65, 16.05, 18.3], [5.44, 13.48, 18.3], [3.66, 10.96, 18.3], [2.75, 15.42, 19.9], [0.91, 12.85, 19.86], [2.73, 10.29, 19.9], [0.95, 18.01, 19.89], [2.76, 13.47, 19.84], [0.89, 10.91, 19.9], [2.74, 18.63, 19.91], [0.94, 16.12, 19.9], [0.03, 0.02, 21.48], [3.73, 18.0, 21.45], [0.05, 15.44, 21.5], [3.63, 12.88, 21.39], [0.12, 18.6, 21.52], [3.69, 16.08, 21.5], [5.41, 13.51, 21.38], [3.6, 10.97, 21.52], [2.79, 15.47, 23.11], [0.84, 12.83, 22.96], [2.63, 10.24, 23.11], [1.05, 18.04, 23.09], [2.65, 13.53, 22.91], [0.83, 10.91, 23.07], [2.84, 18.66, 23.09], [0.98, 16.16, 23.13], [0.14, 0.28, 24.73], [3.93, 18.06, 24.54], [0.11, 15.27, 24.66], [3.67, 12.83, 24.23], [0.26, 18.78, 24.75], [3.83, 16.17, 24.72], [5.26, 13.49, 24.33], [3.52, 11.09, 24.72], [5.02, 18.44, 48.18], [3.86, 16.38, 48.84], [2.7, 16.38, 46.66], [1.34, 18.44, 46.56], [5.41, 18.44, 44.55], [4.05, 16.39, 44.58], [2.69, 16.38, 42.55], [1.33, 18.44, 42.55], [5.42, 18.44, 40.54], [4.07, 16.39, 40.54], [2.69, 16.38, 38.53], [1.33, 18.44, 38.53], [5.42, 18.44, 36.52], [4.07, 16.39, 36.52], [2.69, 16.38, 34.51], [1.33, 18.44, 34.51], [5.42, 18.44, 32.49], [4.07, 16.39, 32.49], [2.77, 16.38, 30.43], [1.44, 18.44, 30.48], [0.16, 18.47, 28.42], [4.26, 16.44, 28.42], [2.9, 16.14, 26.44], [1.52, 18.4, 26.25], [5.02, 2.0, 48.18], [3.86, -0.06, 48.84], [2.7, -0.06, 46.66], [1.33, 2.0, 46.56], [5.41, 2.0, 44.55], [4.04, -0.05, 44.58], [2.68, -0.05, 42.55], [1.33, 2.0, 42.55], [5.42, 2.0, 40.54], [4.07, -0.05, 40.54], [2.68, -0.05, 38.53], [1.33, 2.0, 38.53], [5.42, 2.0, 36.52], [4.07, -0.05, 36.52], [2.68, -0.05, 34.51], [1.33, 2.0, 34.51], [5.42, 2.0, 32.49], [4.07, -0.05, 32.49], [2.76, -0.04, 30.42], [1.32, 1.98, 30.44], [5.52, 2.04, 28.33], [4.24, -0.08, 28.41], [2.87, 0.08, 26.41], [1.34, 1.87, 26.27], [5.02, 6.11, 48.18], [3.86, 4.05, 48.84], [2.7, 4.05, 46.66], [1.33, 6.11, 46.56], [5.41, 6.11, 44.55], [4.04, 4.06, 44.58], [2.69, 4.06, 42.55], [1.33, 6.11, 42.55], [5.42, 6.11, 40.54], [4.07, 4.06, 40.54], [2.69, 4.06, 38.53], [1.33, 6.11, 38.53], [5.42, 6.11, 36.52], [4.07, 4.06, 36.52], [2.69, 4.06, 34.51], [1.33, 6.11, 34.51], [5.42, 6.11, 32.49], [4.07, 4.06, 32.49], [2.66, 4.02, 30.46], [1.31, 6.08, 30.52], [5.24, 6.1, 28.65], [3.99, 4.01, 28.39], [2.87, 4.95, 26.38], [0.92, 6.21, 26.59], [5.02, 10.22, 48.18], [3.86, 8.16, 48.84], [2.7, 8.16, 46.66], [1.34, 10.22, 46.56], [5.41, 10.22, 44.55], [4.05, 8.17, 44.58], [2.69, 8.17, 42.55], [1.33, 10.22, 42.55], [5.42, 10.22, 40.54], [4.07, 8.17, 40.54], [2.69, 8.17, 38.53], [1.33, 10.22, 38.53], [5.42, 10.22, 36.52], [4.07, 8.17, 36.52], [2.69, 8.17, 34.51], [1.33, 10.22, 34.51], [5.42, 10.22, 32.49], [4.07, 8.17, 32.49], [2.61, 8.15, 30.56], [1.33, 10.24, 30.55], [5.21, 10.17, 28.73], [3.86, 8.14, 28.54], [2.33, 8.23, 26.54], [0.98, 10.2, 26.73], [5.02, 14.33, 48.18], [3.86, 12.27, 48.84], [2.7, 12.27, 46.66], [1.34, 14.33, 46.56], [5.41, 14.33, 44.55], [4.05, 12.28, 44.58], [2.69, 12.27, 42.55], [1.33, 14.33, 42.55], [5.42, 14.33, 40.54], [4.07, 12.28, 40.54], [2.69, 12.27, 38.53], [1.33, 14.33, 38.53], [5.42, 14.33, 36.52], [4.07, 12.28, 36.52], [2.69, 12.27, 34.51], [1.33, 14.33, 34.51], [5.42, 14.33, 32.49], [4.07, 12.28, 32.49], [2.66, 12.31, 30.48], [1.34, 14.37, 30.48], [0.07, 14.29, 28.4], [4.04, 12.3, 28.47], [2.75, 11.68, 26.48], [1.55, 14.24, 26.45]], "largest_force_eV_per_A": 0.041}, "run_times": ["structure search with the learned potential PET-MAD and D3 (312 atoms): 660 s on 16 vCPUs (AMD EPYC).", "r²SCAN+rVV10 potentials and edges of a bulk crystal in our DFT code, 2 runs (2 to 8 atoms): 8 to 9 s each on 16 vCPUs (Intel Xeon).", "HSE06 band edges of a bulk crystal in our DFT code, 2 runs (2 to 8 atoms): 11 to 14 s each on 16 vCPUs (Intel Xeon).", "r²SCAN+rVV10 relaxation of a slab in our DFT code (312 atoms): 3,265 s on 60 vCPUs (Intel Xeon).", "r²SCAN+rVV10 single point of a slab in our DFT code (312 atoms): 658 s on 60 vCPUs (Intel Xeon).", "r²SCAN+rVV10 relaxation of a slab in our DFT code, 2 runs (120 to 192 atoms): 156 to 430 s each on 16 vCPUs (AMD EPYC, Intel Xeon).", "r²SCAN+rVV10 single point of a slab in our DFT code, 2 runs (120 to 192 atoms): 163 to 255 s each on 16 vCPUs (AMD EPYC, Intel Xeon)."]}